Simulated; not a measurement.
{"series": "Selective deposition: MoCl₅ [molybdenum pentachloride] on a layer of triazole [1,2,4-triazole] on each surface", "what_changes": "the surface", "about": "These values are gathered from the members' own records, and the series may have further members that aren't given here. A pair of members is compared in the methods that have both. The methods disagree on it if two put it in opposite orders, each by more than any stated margin, and it's otherwise too close to tell if one is within that margin. Signs are counted likewise. A percentage is null where the mean size is within the margin. Agreement between methods doesn't show that they're right.", "quantities": [{"quantity": "the whole precursor's adsorption energy on the full layer, in eV", "methods_and_checks": ["Plane-wave PAW DFT on slabs in the DFT code. Learned potentials proposed the structures, r²SCAN+rVV10 converged them, and any other method is a single point on those. Energies have no zero-point terms. Each member has the fastest of its searched reactions, by transition-state theory at 250 °C and 10 Pa, so the sort can change along the series. A product can fall back until its by-product leaves, or until a further step uses it up, which is assumed to take a second. An H atom that splits off an arriving molecule on a metal is assumed not to return. The layer is one packing in a small periodic cell, on an ideal slab, and a missing molecule repeats in every cell. A real layer has a range of gaps, and boundaries and dirt, and can spread aside to make room. A co-reactant can also change it, as by hydrolysing a silane's remaining ligands. So these numbers don't say whether a real film grows. No barrier in a layer has been checked against a measurement. Forty cases on layers were searched again, from another seed and with twice the effort. In r²SCAN+rVV10, 76 bound states moved by 0.06 eV on average (5% of the binding), and three were lower by 0.2 to 0.9 eV. 126 reactions' tops moved by 0.15 eV (13% of their mean distance from the gas's level): 12 were lower by 0.2 to 1.3 eV, and 14 higher by 0.2 to 1.0. So the fastest rate at 250 °C moved over a hundredfold on 17 of 75 faces. Both searches share their potentials and their rules for sites, and can miss the same path. These are calculated steps on ideal slabs, and no forecast of whether or where a film grows, even where the methods agree. A rule that we built on such steps called 22 of 50 published cases of selective deposition rightly (44%), where always saying “no selectivity” gets 25."], "members": [{"member": "amorphous Al₂O₃ with 7.2 OH per nm²", "r²SCAN+rVV10": -1.7, "rev-vdW-DF2": -1.53, "optB88-vdW": -1.75, "HSE06-D3(BJ)": -1.76}, {"member": "amorphous SiO₂ with 4.1 OH per nm²", "r²SCAN+rVV10": -1.51, "rev-vdW-DF2": -1.34, "optB88-vdW": -1.56, "HSE06-D3(BJ)": -1.52}, {"member": "amorphous Si₃N₄ with 4.3 NH₂ and 4.3 NH per nm²", "r²SCAN+rVV10": -1.53, "rev-vdW-DF2": -1.38, "optB88-vdW": -1.57, "HSE06-D3(BJ)": -1.56}, {"member": "bare Mo(110)", "r²SCAN+rVV10": -2.83, "rev-vdW-DF2": -2.11, "optB88-vdW": -2.24}, {"member": "bare TiN(100)", "r²SCAN+rVV10": -1.31, "rev-vdW-DF2": -1.23, "optB88-vdW": -1.44}, {"member": "bare W(110)", "r²SCAN+rVV10": -2.6, "rev-vdW-DF2": -2.25, "optB88-vdW": -2.26}], "agreement": {"margin": 0.1, "all methods": {"on_each_member's_sign": {"agree": 6, "disagree": 0}, "on_each_pair's_order": {"agree": 13, "disagree": 1, "too_close_to_tell": 1}}, "rev-vdW-DF2 against r²SCAN+rVV10": {"on_each_member's_sign": {"agree": 6, "disagree": 0}, "on_each_pair's_order": {"agree": 13, "disagree": 1, "too_close_to_tell": 1}, "mean_difference": 0.273, "mean_absolute_difference_as_percent_of_the_mean_size": 14.3, "mean_absolute_difference_in_changes_between_members_as_percent_of_their_mean_size": 34.4}, "optB88-vdW against r²SCAN+rVV10": {"on_each_member's_sign": {"agree": 6, "disagree": 0}, "on_each_pair's_order": {"agree": 13, "disagree": 0, "too_close_to_tell": 2}, "mean_difference": 0.11, "mean_absolute_difference_as_percent_of_the_mean_size": 10.5, "mean_absolute_difference_in_changes_between_members_as_percent_of_their_mean_size": 43.3}, "HSE06-D3(BJ) against r²SCAN+rVV10": {"on_each_member's_sign": {"agree": 3, "disagree": 0}, "on_each_pair's_order": {"agree": 2, "disagree": 0, "too_close_to_tell": 1}, "mean_difference": -0.0333, "mean_absolute_difference_as_percent_of_the_mean_size": 2.1, "mean_absolute_difference_in_changes_between_members_as_percent_of_their_mean_size": 26.3}}}, {"quantity": "the energy of the fastest reaction's top on the full layer, from the reactants, in eV", "methods_and_checks": ["Plane-wave PAW DFT on slabs in the DFT code. Learned potentials proposed the structures, r²SCAN+rVV10 converged them, and any other method is a single point on those. Energies have no zero-point terms. Each member has the fastest of its searched reactions, by transition-state theory at 250 °C and 10 Pa, so the sort can change along the series. A product can fall back until its by-product leaves, or until a further step uses it up, which is assumed to take a second. An H atom that splits off an arriving molecule on a metal is assumed not to return. The layer is one packing in a small periodic cell, on an ideal slab, and a missing molecule repeats in every cell. A real layer has a range of gaps, and boundaries and dirt, and can spread aside to make room. A co-reactant can also change it, as by hydrolysing a silane's remaining ligands. So these numbers don't say whether a real film grows. No barrier in a layer has been checked against a measurement. Forty cases on layers were searched again, from another seed and with twice the effort. In r²SCAN+rVV10, 76 bound states moved by 0.06 eV on average (5% of the binding), and three were lower by 0.2 to 0.9 eV. 126 reactions' tops moved by 0.15 eV (13% of their mean distance from the gas's level): 12 were lower by 0.2 to 1.3 eV, and 14 higher by 0.2 to 1.0. So the fastest rate at 250 °C moved over a hundredfold on 17 of 75 faces. Both searches share their potentials and their rules for sites, and can miss the same path. These are calculated steps on ideal slabs, and no forecast of whether or where a film grows, even where the methods agree. A rule that we built on such steps called 22 of 50 published cases of selective deposition rightly (44%), where always saying “no selectivity” gets 25."], "members": [{"member": "amorphous Al₂O₃ with 7.2 OH per nm²", "note": "O–H* + MoCl₅ → O–MoCl₄* + HCl.", "r²SCAN+rVV10": -0.42, "rev-vdW-DF2": -0.23, "optB88-vdW": -0.5, "HSE06-D3(BJ)": -0.51}, {"member": "amorphous SiO₂ with 4.1 OH per nm²", "note": "[C₂H₂N₃]* + MoCl₅ → Cl* + [C₂H₂N₃]MoCl₄, where the inhibitor's group is in square brackets.", "r²SCAN+rVV10": -0.18, "rev-vdW-DF2": -0.12, "optB88-vdW": -0.37, "HSE06-D3(BJ)": -0.27}, {"member": "amorphous Si₃N₄ with 4.3 NH₂ and 4.3 NH per nm²", "note": "[C₂H₂N₃]* + MoCl₅ → Cl* + [C₂H₂N₃]MoCl₄, where the inhibitor's group is in square brackets. Its top is a constrained structure, and no saddle.", "r²SCAN+rVV10": 0.95, "rev-vdW-DF2": 1.0, "optB88-vdW": 0.8, "HSE06-D3(BJ)": 0.97}, {"member": "bare Mo(110)", "note": "MoCl₅ → MoCl₄* + Cl*. It's taken to have no barrier, which DFT didn't test."}, {"member": "bare TiN(100)", "note": "MoCl₅ → MoCl₄* + Cl*.", "r²SCAN+rVV10": 0.35, "rev-vdW-DF2": 0.67, "optB88-vdW": 0.43}, {"member": "bare W(110)", "note": "MoCl₅ → its products* (Mo–Cl parted). It's taken to have no barrier, which DFT didn't test."}], "agreement": {"margin": 0.1, "all methods": {"on_each_member's_sign": {"agree": 4, "disagree": 0}, "on_each_pair's_order": {"agree": 6, "disagree": 0}}, "rev-vdW-DF2 against r²SCAN+rVV10": {"on_each_member's_sign": {"agree": 4, "disagree": 0}, "on_each_pair's_order": {"agree": 6, "disagree": 0}, "mean_difference": 0.155, "mean_absolute_difference_as_percent_of_the_mean_size": 32.6, "mean_absolute_difference_in_changes_between_members_as_percent_of_their_mean_size": 20.3}, "optB88-vdW against r²SCAN+rVV10": {"on_each_member's_sign": {"agree": 4, "disagree": 0}, "on_each_pair's_order": {"agree": 6, "disagree": 0}, "mean_difference": -0.085, "mean_absolute_difference_as_percent_of_the_mean_size": 26.3, "mean_absolute_difference_in_changes_between_members_as_percent_of_their_mean_size": 19.0}, "HSE06-D3(BJ) against r²SCAN+rVV10": {"on_each_member's_sign": {"agree": 3, "disagree": 0}, "on_each_pair's_order": {"agree": 3, "disagree": 0}, "mean_difference": -0.0533, "mean_absolute_difference_as_percent_of_the_mean_size": 12.9, "mean_absolute_difference_in_changes_between_members_as_percent_of_their_mean_size": 8.0}}}, {"quantity": "the whole precursor's adsorption energy on the layer with one molecule missing, in eV", "methods_and_checks": ["Plane-wave PAW DFT on slabs in the DFT code. Learned potentials proposed the structures, r²SCAN+rVV10 converged them, and any other method is a single point on those. Energies have no zero-point terms. Each member has the fastest of its searched reactions, by transition-state theory at 250 °C and 10 Pa, so the sort can change along the series. A product can fall back until its by-product leaves, or until a further step uses it up, which is assumed to take a second. An H atom that splits off an arriving molecule on a metal is assumed not to return. The layer is one packing in a small periodic cell, on an ideal slab, and a missing molecule repeats in every cell. A real layer has a range of gaps, and boundaries and dirt, and can spread aside to make room. A co-reactant can also change it, as by hydrolysing a silane's remaining ligands. So these numbers don't say whether a real film grows. No barrier in a layer has been checked against a measurement. Forty cases on layers were searched again, from another seed and with twice the effort. In r²SCAN+rVV10, 76 bound states moved by 0.06 eV on average (5% of the binding), and three were lower by 0.2 to 0.9 eV. 126 reactions' tops moved by 0.15 eV (13% of their mean distance from the gas's level): 12 were lower by 0.2 to 1.3 eV, and 14 higher by 0.2 to 1.0. So the fastest rate at 250 °C moved over a hundredfold on 17 of 75 faces. Both searches share their potentials and their rules for sites, and can miss the same path. These are calculated steps on ideal slabs, and no forecast of whether or where a film grows, even where the methods agree. A rule that we built on such steps called 22 of 50 published cases of selective deposition rightly (44%), where always saying “no selectivity” gets 25."], "members": [{"member": "amorphous Al₂O₃ with 7.2 OH per nm²", "r²SCAN+rVV10": -1.75, "rev-vdW-DF2": -1.58, "optB88-vdW": -1.84, "HSE06-D3(BJ)": -1.89}, {"member": "amorphous SiO₂ with 4.1 OH per nm²", "r²SCAN+rVV10": -1.55, "rev-vdW-DF2": -1.43, "optB88-vdW": -1.63, "HSE06-D3(BJ)": -1.62}, {"member": "amorphous Si₃N₄ with 4.3 NH₂ and 4.3 NH per nm²", "r²SCAN+rVV10": -1.61, "rev-vdW-DF2": -1.47, "optB88-vdW": -1.66, "HSE06-D3(BJ)": -1.69}, {"member": "bare Mo(110)", "r²SCAN+rVV10": -7.21, "rev-vdW-DF2": -6.56, "optB88-vdW": -6.5}, {"member": "bare TiN(100)", "r²SCAN+rVV10": -1.52, "rev-vdW-DF2": -1.34, "optB88-vdW": -1.55}, {"member": "bare W(110)", "r²SCAN+rVV10": -6.78, "rev-vdW-DF2": -6.2, "optB88-vdW": -6.11}], "agreement": {"margin": 0.1, "all methods": {"on_each_member's_sign": {"agree": 6, "disagree": 0}, "on_each_pair's_order": {"agree": 12, "disagree": 0, "too_close_to_tell": 3}}, "rev-vdW-DF2 against r²SCAN+rVV10": {"on_each_member's_sign": {"agree": 6, "disagree": 0}, "on_each_pair's_order": {"agree": 12, "disagree": 0, "too_close_to_tell": 3}, "mean_difference": 0.307, "mean_absolute_difference_as_percent_of_the_mean_size": 9.0, "mean_absolute_difference_in_changes_between_members_as_percent_of_their_mean_size": 9.0}, "optB88-vdW against r²SCAN+rVV10": {"on_each_member's_sign": {"agree": 6, "disagree": 0}, "on_each_pair's_order": {"agree": 12, "disagree": 0, "too_close_to_tell": 3}, "mean_difference": 0.188, "mean_absolute_difference_as_percent_of_the_mean_size": 8.0, "mean_absolute_difference_in_changes_between_members_as_percent_of_their_mean_size": 14.2}, "HSE06-D3(BJ) against r²SCAN+rVV10": {"on_each_member's_sign": {"agree": 3, "disagree": 0}, "on_each_pair's_order": {"agree": 2, "disagree": 0, "too_close_to_tell": 1}, "mean_difference": -0.0967, "mean_absolute_difference_as_percent_of_the_mean_size": 5.9, "mean_absolute_difference_in_changes_between_members_as_percent_of_their_mean_size": 35.0}}}, {"quantity": "the energy of the fastest reaction's top on the layer with one molecule missing, from the reactants, in eV", "methods_and_checks": ["Plane-wave PAW DFT on slabs in the DFT code. Learned potentials proposed the structures, r²SCAN+rVV10 converged them, and any other method is a single point on those. Energies have no zero-point terms. Each member has the fastest of its searched reactions, by transition-state theory at 250 °C and 10 Pa, so the sort can change along the series. A product can fall back until its by-product leaves, or until a further step uses it up, which is assumed to take a second. An H atom that splits off an arriving molecule on a metal is assumed not to return. The layer is one packing in a small periodic cell, on an ideal slab, and a missing molecule repeats in every cell. A real layer has a range of gaps, and boundaries and dirt, and can spread aside to make room. A co-reactant can also change it, as by hydrolysing a silane's remaining ligands. So these numbers don't say whether a real film grows. No barrier in a layer has been checked against a measurement. Forty cases on layers were searched again, from another seed and with twice the effort. In r²SCAN+rVV10, 76 bound states moved by 0.06 eV on average (5% of the binding), and three were lower by 0.2 to 0.9 eV. 126 reactions' tops moved by 0.15 eV (13% of their mean distance from the gas's level): 12 were lower by 0.2 to 1.3 eV, and 14 higher by 0.2 to 1.0. So the fastest rate at 250 °C moved over a hundredfold on 17 of 75 faces. Both searches share their potentials and their rules for sites, and can miss the same path. These are calculated steps on ideal slabs, and no forecast of whether or where a film grows, even where the methods agree. A rule that we built on such steps called 22 of 50 published cases of selective deposition rightly (44%), where always saying “no selectivity” gets 25."], "members": [{"member": "amorphous Al₂O₃ with 7.2 OH per nm²", "note": "O–H* + MoCl₅ → O–MoCl₄* + HCl.", "r²SCAN+rVV10": -1.2, "rev-vdW-DF2": -1.04, "optB88-vdW": -1.31, "HSE06-D3(BJ)": -1.34}, {"member": "amorphous Si₃N₄ with 4.3 NH₂ and 4.3 NH per nm²", "note": "N–H* + MoCl₅ → N–MoCl₄* + HCl.", "r²SCAN+rVV10": -0.08, "rev-vdW-DF2": 0.07, "optB88-vdW": -0.19, "HSE06-D3(BJ)": -0.25}, {"member": "bare Mo(110)", "note": "MoCl₅ → MoCl₄* + Cl*. It's taken to have no barrier, which DFT didn't test."}, {"member": "bare TiN(100)", "note": "MoCl₅ → MoCl₄* + Cl*. Its top is a constrained structure, and no saddle.", "r²SCAN+rVV10": -2.85, "rev-vdW-DF2": -2.33, "optB88-vdW": -2.62}, {"member": "bare W(110)", "note": "MoCl₅ → MoCl₄* + Cl*.", "r²SCAN+rVV10": -6.57, "rev-vdW-DF2": -6.01, "optB88-vdW": -5.94}], "agreement": {"margin": 0.1, "all methods": {"on_each_member's_sign": {"agree": 3, "disagree": 0, "too_close_to_tell": 1}, "on_each_pair's_order": {"agree": 6, "disagree": 0}}, "rev-vdW-DF2 against r²SCAN+rVV10": {"on_each_member's_sign": {"agree": 3, "disagree": 0, "too_close_to_tell": 1}, "on_each_pair's_order": {"agree": 6, "disagree": 0}, "mean_difference": 0.348, "mean_absolute_difference_as_percent_of_the_mean_size": 13.0, "mean_absolute_difference_in_changes_between_members_as_percent_of_their_mean_size": 7.5}, "optB88-vdW against r²SCAN+rVV10": {"on_each_member's_sign": {"agree": 3, "disagree": 0, "too_close_to_tell": 1}, "on_each_pair's_order": {"agree": 6, "disagree": 0}, "mean_difference": 0.16, "mean_absolute_difference_as_percent_of_the_mean_size": 10.1, "mean_absolute_difference_in_changes_between_members_as_percent_of_their_mean_size": 12.1}, "HSE06-D3(BJ) against r²SCAN+rVV10": {"on_each_member's_sign": {"agree": 1, "disagree": 0, "too_close_to_tell": 1}, "on_each_pair's_order": {"agree": 1, "disagree": 0}, "mean_difference": -0.155, "mean_absolute_difference_as_percent_of_the_mean_size": 24.2, "mean_absolute_difference_in_changes_between_members_as_percent_of_their_mean_size": 2.7}}}]}